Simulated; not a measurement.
{"material": "P4/mmm BaNb₇O₉(001) on Pmn2₁ Cu₂HgSiSe₄(010)", "family": "metals on semiconductors and insulators", "design": {"substrate": "Cu2HgSiSe4", "film": "BaNb7O9", "fit": 1}, "method": "One abrupt interface between two stoichiometric slabs in vacuum, at 0 K, with the film strained to the substrate. Indices are on the axes of each space group's standard setting. Each crystal was relaxed beforehand in r²SCAN+rVV10 in VASP. The learned potential PET-MAD ranked its faces and endings, and with D3 chose the arrangement, and but for magnetic metals and some other magnets set the film's thinning and inner displacements and each slab's far face, which DFT holds as they are. r²SCAN+rVV10 in our DFT code (PAW, 480 eV, dipole correction) relaxed up to 6 Å on each side of the interface, and the same atoms of each slab alone, for up to three pairs of endings. The values are those of the pair with the highest work of separation less the cost of its two cuts, which is the potential's less what the bare slabs gain in DFT. Band edges are those of the unstrained bulk crystals in HSE06, plus any spin–orbit shift from r²SCAN in VASP, lined up by the atoms' potentials in each slab's middle, and followed to the interface along any field there.", "check_against_measurements": {"summary": "The barriers were compared with published measurements on 249 pairs, whatever face was measured and with a pair's two barriers related by its measured gap, and were 0.45 eV off for electrons and 0.53 for holes (root mean square), with the largest misses on wide gaps. Their differences between two substrates under one metal beat predicting none, though for electrons only narrowly without the gaps of over 5 eV, but those between two metals on one substrate didn't: they were 0.44 eV off against 0.38, though 70% of those measured at 0.2 eV or more had the right sign. The works were compared with those of 62 pairs, mostly from liquid drops on ceramics or glass and then raised by 28% (the median by which the solid metals' calculated surface energies exceed their liquids' measured surface tensions), and were 0.76 J/m² too high on average, most of all on nitrides, SiC and diamond, and their differences were worse than predicting none (1.04 against 0.54 J/m²). The dipole is unchecked. Where two metals' barriers were calculated to differ by 0.65 eV or more, the measured difference was typically a third of that, so a ranking of metals is the calculation's, and may not hold in real contacts. The 25 electron barriers that were calculated at 0.6 eV or less, with 1.5 eV or more for holes, were 0.5 eV too low on average. About a fifth of the library was added after this comparison: most of its magnets, ordered alloys and semimetals, every crystal of over 24 atoms, and those with Pr, Nd or a noble gas. Eleven electron barriers with those metals, seven of them Cr's, were then 0.77 eV off, or 0.43 without Cr on BN, which was 2.2 eV too low. Three more were stopped unfinished.", "properties": {"electron barrier": {"bar": "missed, with an error in a change of substrate of 0.63 eV, against a bar of 0.40 and 1.31 for predicting no change", "least_change_taken_as_resolved": "0.65 eV"}, "hole barrier": {"bar": "missed, with an error in a change of substrate of 0.80 eV, against a bar of 0.40 and 1.71 for predicting no change", "least_change_taken_as_resolved": "0.8 eV"}}, "failed": {"a barrier's change between two metals on one substrate": "an error of 0.44 eV, against a bar of 0.40 and 0.38 for predicting no change", "work of separation": "an error in a change of 1.04 J/m², against a bar of 0.45 and 0.54 for predicting no change"}}, "known_limit": "Against measurements of liquid metals on crystals with a gap, this method's works of separation did worse than predicting no change. They are those of ideal, clean faces, and can be many times the measured ones, above all on diamond, SiC and nitrides.", "warnings": ["Spin–orbit coupling may close or invert Cu₂HgSiSe₄'s gap, which these edges don't allow for, so they may be out by a few tenths of an eV.", "Nothing tests whether the two crystals would react, or whether this interface could be grown. Other faces, endings or oxygen contents can give very different values."], "caution": "Some of these results are doubtful; see the notes after them.", "substrate": {"formula": "Cu2HgSiSe4", "space_group": "Pmn2_1", "lattice_lengths_A": [8.003, 6.772, 6.574], "face": "(010)", "cells_in_the_ending": 1, "outer_planes_before_relaxing": "Cu₂Se₂, SiSe at 1.0 Å, HgSe at 1.3 Å", "hse06_gap_eV": 1.04, "r2scan_rvv10_gap_without_spin_orbit_coupling_eV": 0.31, "spin_orbit_coupling_included": true, "bare_ionisation_energy_eV": 5.53, "bare_electron_affinity_eV": 4.5}, "film": {"formula": "BaNb7O9", "space_group": "P4/mmm", "lattice_lengths_A": [4.191, 4.191, 12.408], "face": "(001)", "cells_in_the_ending": 1, "outer_planes_before_relaxing": "BaO, NbO₂ at 2.0 Å", "note": "The lattice lengths are the unstrained crystal's, and the bare levels the strained film's.", "bare_work_function_eV": 1.14}, "fit": "6 cells of BaNb₇O₉(001) on 2 of Cu₂HgSiSe₄(010), with [100] along [100], in 105.2 Å² and 230 atoms; the film is strained by +4.6% and −4.5% in the plane and +0.3% along its normal", "values": {"electron_barrier_eV": 0.32, "hole_barrier_eV": 0.72, "work_of_separation_J_per_m2": 0.76, "shortest_distance_across_A": 3.06, "interface_dipole_eV": -3.68}, "standard_errors": {"work_of_separation_J_per_m2": 0.05, "electron_barrier_eV": 0.29, "hole_barrier_eV": 0.29, "interface_dipole_eV": 1.17, "shortest_distance_across_A": 0.55}, "definitions": {"electron_barrier_eV": "The substrate's conduction edge less the Fermi level.", "hole_barrier_eV": "The Fermi level less the substrate's valence edge.", "work_of_separation_J_per_m2": "The energy to part the interface into two relaxed slabs, with the film still strained.", "shortest_distance_across_A": "The shortest distance between an atom of the substrate and one of the film.", "interface_dipole_eV": "How far joining raises the film's levels against the substrate's, from where a common vacuum level puts them.", "standard_errors": "Rough allowances for tied endings, a field in a slab, charge in r²SCAN's bands or a semimetal's gap on the k-mesh. They aren't statistical, and leave out the method's own error."}, "search": ["the learned potential PET-MAD, with D3's dispersion, relaxed 30 placings of 2 pairs of endings, and has a work of separation of 0.80 J/m² for this one", "Cu₂HgSiSe₄ ends, before relaxing and in one cell of its face, in Cu₂Se₂, SiSe at 1.0 Å, HgSe at 1.3 Å", "BaNb₇O₉ ends, before relaxing and in one cell of its face, in BaO, NbO₂ at 2.0 Å"], "other_endings": ["in the same DFT with BaNb₇O₉ ending in NbO₂, Nb₂O at 2.1 Å, which ranks 0.11 J/m² behind: electron barrier −0.25 eV, hole barrier 1.29 eV, dipole −1.33 eV and work of separation 0.65 J/m² (its joined cell's furthest atom, of Cu, moved 0.60 Å; less sure, for charge in r²SCAN's own bands and a negative barrier)", "another pair of endings ties with the first, in this ranking or in the potential's alone, so its values could have come first"], "bonding": "shortest distance across 3.06 Å (O–Se, the film's atom first); contacts within 1.17 times their covalent radii and 0.7 Å of both atoms' shortest: Ba–Se 9.5 per nm² at 3.21–3.64 Å, Ba–Cu 1.9 per nm² at 3.76 Å", "structure": {"cell_A": [[0.0, 8.003, 0.0], [-13.148, 0.0, 0.0], [0.0, 0.0, 51.84]], "symbols": "Se Se Cu Cu Se Si Hg Se Se Hg Si Se Cu Cu Se Se Se Se Cu Cu Se Si Hg Se Se Hg Si Se Cu Cu Se Se Se Se Cu Cu Se Si Hg Se Se Hg Si Se Cu Cu Se Se Se Se Cu Cu Se Si Hg Se Se Hg Si Se Cu Cu Se Se Se Se Cu Cu Se Si Hg Se Se Hg Si Se Cu Cu Se Se Se Se Cu Cu Se Si Hg Se Se Hg Si Se Cu Cu Se Se Se Se Cu Cu Se Si Hg Se Se Hg Si Se Cu Cu Se Se Se Se Cu Cu Se Si Hg Se Se Hg Si Se Cu Cu Se Se O O Nb Nb Nb O Nb O O O Nb Nb Nb O O Ba O O O Nb Nb Nb O Nb O O O Nb Nb Nb O O Ba O O O Nb Nb Nb O Nb O O O Nb Nb Nb O O Ba O O O Nb Nb Nb O Nb O O O Nb Nb Nb O O Ba O O O Nb Nb Nb O Nb O O O Nb Nb Nb O O Ba O O O Nb Nb Nb O Nb O O O Nb Nb Nb O O Ba O", "substrate_atoms": 128, "positions_from_the_learned_potential_A": [[-5.67, 2.2, 6.74], [-5.67, 5.8, 6.74], [-3.51, 2.07, 7.61], [-3.51, 5.92, 7.61], [-2.19, 4.0, 7.47], [-6.49, 4.0, 7.88], [-13.02, 0.01, 8.03], [-2.58, 8.0, 8.17], [-5.96, 4.0, 10.13], [-3.28, 4.0, 10.0], [-3.24, 8.0, 10.36], [-5.53, 8.0, 10.56], [-6.57, 2.01, 11.31], [-6.57, 5.99, 11.31], [-2.38, 1.81, 11.44], [-2.38, 6.19, 11.44], [-5.67, 2.19, 13.55], [-5.67, 5.82, 13.55], [-3.28, 1.99, 13.68], [-3.28, 6.01, 13.68], [-2.24, 4.0, 14.45], [-6.52, 4.0, 14.67], [-0.01, 0.0, 14.85], [-2.67, 0.0, 14.86], [-5.95, 4.0, 16.9], [-3.3, 4.0, 16.91], [-3.23, 0.0, 17.09], [-5.53, 0.0, 17.31], [-6.57, 2.01, 18.08], [-6.57, 5.99, 18.08], [-2.38, 1.81, 18.21], [-2.38, 6.19, 18.21], [-5.67, 2.19, 20.32], [-5.67, 5.82, 20.32], [-3.28, 1.99, 20.45], [-3.28, 6.01, 20.45], [-2.24, 4.0, 21.22], [-6.52, 4.0, 21.44], [-0.01, 0.0, 21.62], [-2.67, 0.0, 21.63], [-5.95, 4.0, 23.67], [-3.3, 4.0, 23.68], [-3.23, 0.0, 23.86], [-5.53, 0.0, 24.08], [-6.57, 2.01, 24.85], [-6.57, 5.99, 24.85], [-2.38, 1.81, 24.98], [-2.38, 6.19, 24.98], [-5.67, 2.19, 27.09], [-5.67, 5.82, 27.09], [-3.29, 1.96, 27.23], [-3.29, 6.04, 27.23], [-2.21, 4.0, 27.93], [-6.46, 4.0, 28.15], [-13.12, 8.0, 28.64], [-2.8, 8.0, 28.53], [-5.83, 4.0, 30.38], [-3.2, 4.01, 30.37], [-3.03, 0.0, 30.8], [-5.09, 8.0, 31.8], [-6.44, 1.64, 30.77], [-6.44, 6.35, 30.79], [-2.1, 1.89, 31.72], [-2.1, 6.12, 31.73], [-12.24, 2.2, 6.74], [-12.24, 5.8, 6.74], [-10.09, 2.07, 7.61], [-10.09, 5.92, 7.61], [-8.76, 4.0, 7.47], [-13.06, 4.0, 7.88], [-6.45, 0.01, 8.03], [-9.16, 8.0, 8.17], [-12.53, 4.0, 10.13], [-9.86, 4.0, 10.0], [-9.82, 8.0, 10.36], [-12.1, 8.0, 10.56], [-13.14, 2.01, 11.31], [-13.14, 5.99, 11.31], [-8.95, 1.81, 11.44], [-8.95, 6.19, 11.44], [-12.24, 2.19, 13.55], [-12.24, 5.82, 13.55], [-9.85, 1.99, 13.68], [-9.85, 6.01, 13.68], [-8.81, 4.0, 14.45], [-13.1, 4.0, 14.67], [-6.58, 0.0, 14.85], [-9.24, 0.0, 14.86], [-12.53, 4.0, 16.9], [-9.87, 4.0, 16.91], [-9.81, 0.0, 17.09], [-12.1, 0.0, 17.31], [-13.14, 2.01, 18.08], [-13.14, 5.99, 18.08], [-8.95, 1.81, 18.21], [-8.95, 6.19, 18.21], [-12.24, 2.19, 20.32], [-12.24, 5.82, 20.32], [-9.85, 1.99, 20.45], [-9.85, 6.01, 20.45], [-8.81, 4.0, 21.22], [-13.1, 4.0, 21.44], [-6.58, 0.0, 21.62], [-9.24, 0.0, 21.63], [-12.53, 4.0, 23.67], [-9.87, 4.0, 23.68], [-9.81, 0.0, 23.86], [-12.1, 0.0, 24.08], [-13.14, 2.01, 24.85], [-13.14, 5.99, 24.85], [-8.95, 1.81, 24.98], [-8.95, 6.19, 24.98], [-12.24, 2.19, 27.09], [-12.24, 5.82, 27.09], [-9.86, 1.99, 27.22], [-9.86, 6.01, 27.21], [-8.73, 4.0, 27.85], [-13.08, 4.0, 28.13], [-6.52, 7.99, 28.69], [-9.44, 8.0, 28.43], [-12.42, 4.0, 30.36], [-9.82, 3.99, 30.22], [-9.68, 8.0, 30.67], [-11.77, 8.0, 31.68], [-13.07, 1.7, 30.77], [-13.07, 6.3, 30.77], [-8.68, 1.87, 31.5], [-8.68, 6.12, 31.5], [-10.65, 6.02, 45.1], [-12.84, 0.01, 45.04], [-10.61, 0.02, 44.94], [-10.63, 6.01, 43.02], [-12.85, 0.01, 43.05], [-12.82, 6.01, 42.86], [-10.62, 0.01, 40.81], [-10.64, 6.01, 40.85], [-12.82, 0.01, 40.83], [-12.82, 6.01, 38.76], [-10.63, 6.0, 38.72], [-12.87, 0.01, 38.71], [-10.64, 0.01, 36.67], [-10.65, 6.01, 36.62], [-12.8, 0.01, 36.6], [-12.94, 6.02, 34.5], [-10.43, 0.02, 34.73], [-6.27, 6.02, 45.1], [-8.46, 0.01, 45.04], [-6.23, 0.02, 44.94], [-6.25, 6.01, 43.02], [-8.46, 0.01, 43.05], [-8.44, 6.01, 42.86], [-6.24, 0.01, 40.81], [-6.26, 6.01, 40.85], [-8.44, 0.01, 40.83], [-8.43, 6.01, 38.76], [-6.24, 6.0, 38.72], [-8.48, 0.01, 38.72], [-6.23, 0.01, 36.69], [-6.25, 6.01, 36.62], [-8.42, 0.01, 36.66], [-8.47, 6.05, 34.7], [-6.27, 0.01, 34.73], [-1.89, 6.02, 45.1], [-4.08, 0.01, 45.04], [-1.85, 0.02, 44.94], [-1.86, 6.01, 43.02], [-4.08, 0.01, 43.05], [-4.06, 6.01, 42.86], [-1.85, 0.01, 40.81], [-1.88, 6.01, 40.85], [-4.05, 0.01, 40.83], [-4.05, 6.01, 38.76], [-1.86, 6.0, 38.71], [-4.08, 0.01, 38.71], [-1.85, 0.01, 36.66], [-1.88, 6.01, 36.6], [-4.04, 0.01, 36.6], [-4.13, 6.03, 34.52], [-1.72, 0.02, 34.7], [-10.65, 2.02, 45.1], [-12.84, 4.01, 45.04], [-10.61, 4.02, 44.94], [-10.63, 2.01, 43.02], [-12.85, 4.01, 43.05], [-12.82, 2.01, 42.86], [-10.62, 4.01, 40.81], [-10.64, 2.01, 40.85], [-12.82, 4.01, 40.83], [-12.82, 2.01, 38.76], [-10.63, 2.01, 38.72], [-12.87, 4.01, 38.7], [-10.65, 4.01, 36.65], [-10.66, 2.01, 36.62], [-12.81, 4.01, 36.61], [-12.93, 2.0, 34.51], [-10.59, 4.01, 34.69], [-6.27, 2.02, 45.1], [-8.46, 4.01, 45.04], [-6.23, 4.02, 44.94], [-6.25, 2.01, 43.02], [-8.46, 4.01, 43.05], [-8.44, 2.01, 42.86], [-6.24, 4.01, 40.81], [-6.26, 2.01, 40.85], [-8.44, 4.01, 40.83], [-8.43, 2.01, 38.76], [-6.24, 2.02, 38.72], [-8.48, 4.01, 38.69], [-6.2, 4.01, 36.66], [-6.25, 2.01, 36.62], [-8.42, 4.01, 36.61], [-8.48, 1.98, 34.69], [-6.05, 4.02, 34.68], [-1.89, 2.02, 45.1], [-4.08, 4.01, 45.04], [-1.85, 4.02, 44.94], [-1.86, 2.01, 43.02], [-4.08, 4.01, 43.05], [-4.06, 2.01, 42.86], [-1.85, 4.01, 40.81], [-1.88, 2.01, 40.85], [-4.05, 4.01, 40.83], [-4.05, 2.01, 38.76], [-1.86, 2.01, 38.71], [-4.09, 4.01, 38.71], [-1.85, 4.01, 36.65], [-1.88, 2.01, 36.61], [-4.02, 4.01, 36.61], [-4.11, 1.98, 34.53], [-1.72, 4.02, 34.67]], "relaxed_positions_A": [[-5.67, 2.2, 6.74], [-5.67, 5.8, 6.74], [-3.51, 2.07, 7.61], [-3.51, 5.92, 7.61], [-2.19, 4.0, 7.47], [-6.49, 4.0, 7.88], [-13.02, 0.01, 8.03], [-2.58, 8.0, 8.17], [-5.96, 4.0, 10.13], [-3.28, 4.0, 10.0], [-3.24, 8.0, 10.36], [-5.53, 8.0, 10.56], [-6.57, 2.01, 11.31], [-6.57, 5.99, 11.31], [-2.38, 1.81, 11.44], [-2.38, 6.19, 11.44], [-5.67, 2.19, 13.55], [-5.67, 5.82, 13.55], [-3.28, 1.99, 13.68], [-3.28, 6.01, 13.68], [-2.24, 4.0, 14.45], [-6.52, 4.0, 14.67], [-0.01, 0.0, 14.85], [-2.67, 0.0, 14.86], [-5.95, 4.0, 16.9], [-3.3, 4.0, 16.91], [-3.23, 0.0, 17.09], [-5.53, 0.0, 17.31], [-6.57, 2.01, 18.08], [-6.57, 5.99, 18.08], [-2.38, 1.81, 18.21], [-2.38, 6.19, 18.21], [-5.67, 2.19, 20.32], [-5.67, 5.82, 20.32], [-3.28, 1.99, 20.45], [-3.28, 6.01, 20.45], [-2.24, 4.0, 21.22], [-6.52, 4.0, 21.44], [-0.01, 0.0, 21.62], [-2.67, 0.0, 21.63], [-5.95, 4.0, 23.67], [-3.3, 4.0, 23.68], [-3.23, 0.0, 23.86], [-5.53, 0.0, 24.08], [-6.57, 2.01, 24.85], [-6.57, 5.99, 24.85], [-2.38, 1.81, 24.98], [-2.38, 6.19, 24.98], [-5.67, 2.19, 27.09], [-5.67, 5.82, 27.09], [-3.28, 1.95, 27.25], [-3.28, 6.05, 27.25], [-2.22, 4.0, 27.94], [-6.43, 4.0, 28.16], [-13.09, 8.0, 28.67], [-2.85, 8.0, 28.58], [-5.82, 4.0, 30.42], [-3.19, 4.0, 30.37], [-3.05, 0.0, 30.88], [-5.05, 8.01, 31.98], [-6.41, 1.64, 30.87], [-6.41, 6.37, 30.88], [-2.08, 1.9, 31.76], [-2.08, 6.1, 31.76], [-12.24, 2.2, 6.74], [-12.24, 5.8, 6.74], [-10.09, 2.07, 7.61], [-10.09, 5.92, 7.61], [-8.76, 4.0, 7.47], [-13.06, 4.0, 7.88], [-6.45, 0.01, 8.03], [-9.16, 8.0, 8.17], [-12.53, 4.0, 10.13], [-9.86, 4.0, 10.0], [-9.82, 8.0, 10.36], [-12.1, 8.0, 10.56], [-13.14, 2.01, 11.31], [-13.14, 5.99, 11.31], [-8.95, 1.81, 11.44], [-8.95, 6.19, 11.44], [-12.24, 2.19, 13.55], [-12.24, 5.82, 13.55], [-9.85, 1.99, 13.68], [-9.85, 6.01, 13.68], [-8.81, 4.0, 14.45], [-13.1, 4.0, 14.67], [-6.58, 0.0, 14.85], [-9.24, 0.0, 14.86], [-12.53, 4.0, 16.9], [-9.87, 4.0, 16.91], [-9.81, 0.0, 17.09], [-12.1, 0.0, 17.31], [-13.14, 2.01, 18.08], [-13.14, 5.99, 18.08], [-8.95, 1.81, 18.21], [-8.95, 6.19, 18.21], [-12.24, 2.19, 20.32], [-12.24, 5.82, 20.32], [-9.85, 1.99, 20.45], [-9.85, 6.01, 20.45], [-8.81, 4.0, 21.22], [-13.1, 4.0, 21.44], [-6.58, 0.0, 21.62], [-9.24, 0.0, 21.63], [-12.53, 4.0, 23.67], [-9.87, 4.0, 23.68], [-9.81, 0.0, 23.86], [-12.1, 0.0, 24.08], [-13.14, 2.01, 24.85], [-13.14, 5.99, 24.85], [-8.95, 1.81, 24.98], [-8.95, 6.19, 24.98], [-12.24, 2.19, 27.09], [-12.24, 5.82, 27.09], [-9.84, 2.0, 27.22], [-9.84, 6.0, 27.22], [-8.73, 4.0, 27.87], [-13.08, 4.0, 28.13], [-6.46, 8.0, 28.8], [-9.58, 8.0, 28.46], [-12.39, 4.0, 30.36], [-9.76, 4.0, 30.25], [-9.7, 8.0, 30.71], [-11.78, 8.0, 31.74], [-13.07, 1.72, 30.8], [-13.07, 6.29, 30.8], [-8.67, 1.86, 31.53], [-8.68, 6.14, 31.53], [-10.65, 6.02, 45.16], [-12.84, 0.01, 45.1], [-10.61, 0.02, 45.0], [-10.63, 6.01, 43.08], [-12.84, 0.01, 43.11], [-12.82, 6.01, 42.92], [-10.62, 0.01, 40.87], [-10.64, 6.01, 40.91], [-12.82, 0.01, 40.89], [-12.81, 6.01, 38.82], [-10.62, 6.0, 38.79], [-12.85, 0.01, 38.77], [-10.64, 0.01, 36.71], [-10.65, 6.01, 36.68], [-12.8, 0.01, 36.66], [-12.9, 6.02, 34.54], [-10.47, 0.01, 34.77], [-6.27, 6.02, 45.16], [-8.45, 0.01, 45.1], [-6.23, 0.02, 45.0], [-6.24, 6.01, 43.08], [-8.46, 0.01, 43.11], [-8.43, 6.01, 42.92], [-6.23, 0.01, 40.87], [-6.25, 6.01, 40.91], [-8.43, 0.01, 40.89], [-8.43, 6.01, 38.82], [-6.24, 6.0, 38.79], [-8.46, 0.01, 38.78], [-6.24, 0.01, 36.73], [-6.26, 6.01, 36.68], [-8.43, 0.01, 36.7], [-8.45, 6.05, 34.73], [-6.32, 0.01, 34.77], [-1.88, 6.02, 45.16], [-4.07, 0.01, 45.1], [-1.84, 0.02, 45.0], [-1.86, 6.01, 43.08], [-4.08, 0.01, 43.11], [-4.05, 6.01, 42.92], [-1.85, 0.01, 40.87], [-1.87, 6.01, 40.91], [-4.05, 0.01, 40.89], [-4.04, 6.01, 38.82], [-1.85, 6.01, 38.78], [-4.06, 0.01, 38.77], [-1.84, 0.01, 36.7], [-1.89, 6.01, 36.67], [-4.05, 0.01, 36.64], [-4.09, 6.02, 34.58], [-1.72, 0.01, 34.74], [-10.65, 2.01, 45.16], [-12.84, 4.01, 45.1], [-10.61, 4.02, 45.0], [-10.63, 2.0, 43.08], [-12.84, 4.01, 43.11], [-12.82, 2.01, 42.92], [-10.62, 4.01, 40.87], [-10.64, 2.01, 40.91], [-12.82, 4.01, 40.89], [-12.81, 2.01, 38.82], [-10.62, 2.02, 38.79], [-12.84, 4.01, 38.77], [-10.67, 4.01, 36.67], [-10.65, 2.01, 36.68], [-12.82, 4.01, 36.66], [-12.9, 2.0, 34.54], [-10.67, 4.01, 34.71], [-6.27, 2.01, 45.16], [-8.45, 4.01, 45.1], [-6.23, 4.02, 45.0], [-6.24, 2.0, 43.08], [-8.46, 4.01, 43.11], [-8.43, 2.01, 42.92], [-6.23, 4.01, 40.87], [-6.25, 2.01, 40.91], [-8.43, 4.01, 40.89], [-8.43, 2.01, 38.82], [-6.24, 2.02, 38.79], [-8.46, 4.01, 38.75], [-6.2, 4.01, 36.69], [-6.26, 2.01, 36.68], [-8.43, 4.01, 36.65], [-8.45, 1.98, 34.73], [-6.08, 4.01, 34.71], [-1.88, 2.01, 45.16], [-4.07, 4.01, 45.1], [-1.84, 4.02, 45.0], [-1.86, 2.0, 43.08], [-4.08, 4.01, 43.11], [-4.05, 2.01, 42.92], [-1.85, 4.01, 40.87], [-1.87, 2.01, 40.91], [-4.05, 4.01, 40.89], [-4.04, 2.01, 38.82], [-1.85, 2.01, 38.78], [-4.07, 4.01, 38.77], [-1.85, 4.01, 36.69], [-1.89, 2.01, 36.67], [-4.03, 4.01, 36.66], [-4.09, 2.0, 34.58], [-1.75, 4.01, 34.71]], "largest_force_eV_per_A": 0.057}, "notes_on_the_results": {"warnings": ["The joined cell has rearranged, moving an atom of Se in Cu₂HgSiSe₄ by 1.2 Å, and another search could end elsewhere."]}, "run_times": ["structure search with the learned potential PET-MAD and D3 (230 atoms): 509 s on 16 vCPUs (AMD EPYC).", "r²SCAN+rVV10 potentials and edges of a bulk crystal in our DFT code (16 atoms): 11 s on 16 vCPUs (AMD EPYC).", "HSE06 band edges of a bulk crystal in our DFT code (16 atoms): 12 s on 16 vCPUs (AMD EPYC).", "r²SCAN+rVV10 relaxation of a slab in our DFT code, 6 runs (102 to 230 atoms): 133 to 3,777 s each on 16 vCPUs (AMD EPYC, Intel Xeon).", "r²SCAN+rVV10 single point of a slab in our DFT code, 2 runs (230 atoms): 655 to 797 s each on 60 vCPUs (AMD EPYC, Intel Xeon).", "r²SCAN+rVV10 single point of a slab in our DFT code, 3 runs (102 to 128 atoms): 141 to 364 s each on 16 vCPUs (AMD EPYC)."]}